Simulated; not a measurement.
{"title": "Ordered monolayers of R–SH (R = phenyl) on bare β-Ga₂O₃(010), rebuilt into ridges", "method": "Plane-wave PAW DFT in VASP 6.6.1, at 0 K with no vibrations. rev-vdW-DF2 relaxed the structures, and r²SCAN+rVV10, optB88-vdW and BEEF-vdW are single points on those. The three vdW-DFs use VASP's recommended PAW datasets at 500 eV, and r²SCAN+rVV10 harder ones at 600 eV. The single points have real-space projectors, a dipole correction and on a metal a finer mesh of k-points than the relaxations. Smearing is Gaussian, of 0.15 eV on a metal and otherwise 0.03, and energies are extrapolated to none. At each density, rigid molecules with extended chains were packed from random starts, the learned potential PET-MAD-S with D3 relaxed and varied the best of those, and DFT relaxed the lowest few. The free molecule is the lowest of up to four conformers, with its chain extended. A second search on the potential began from the lowest arrangements of the heads and their protons that it had found with ethyl tails. Where a layer seemed to lie too high it had a further start, which was built from a like layer with another tail or on a like face, or came from a longer search on the potential.", "known_errors": "This kind of calculation missed our marks against measured monolayers, each of which was compared at its measured density, or else at the one with the lowest energy per molecule. For 33 layers the change of work function was off by 0.5 to 0.6 eV (69 to 87%, by the functional), mostly too negative, which is about as poor as guessing one value. Only 8 of those were measured from a clean face, and there rev-vdW-DF2 was off by 0.4 eV (56%). The tilts of 22 were off by 23° (109%), mostly too large. The thicknesses of 13 were off by 18%, and the densities of 18 by 19%, both mostly too small. The energies are unchecked. A second, harder search of 55 random layers found a packing over 0.1 eV lower for 3 of them, by up to 0.3 eV (16%). It moved their changes of work function, which depend strongly on the packing, by about 0.14 eV (12%) on average, and by up to 1.6 eV. Finer k-points moved 16 layers' energies by at most 0.02 eV (0.3% on average). The layer is a perfect crystal with at most three molecules in its cell, on a perfect face. So small a cell can space the heads unevenly, which overstates a layer's crowding. A real layer has disordered chains, domains and pinholes, and may rebuild the face, as thiolates do on Cu, Ag and Au by binding adatoms. The search started from the stated form of the head, with acidic protons free to move, so another form may be lower. No barrier to forming the layer, or to its falling apart, was calculated. The energies leave out the entropy that a gas loses on binding, and any solvent, so they don't by themselves say which density forms. ", "face": {"name": "bare β-Ga₂O₃(010), rebuilt into ridges", "made": "The slab was cut from the bulk crystal, with 6 planes, of which the lowest 2 are held. Its back is bare and relaxed. A wide search with a learned potential then found this form, in which a quarter of the top plane's Ga, each with two O, have moved on top of the rest, in rows, so that no Ga on that side has only three O. In rev-vdW-DF2, in our DFT code and a larger cell, it's 0.9 eV per nm² lower than the relaxed cut. It keeps the lattice constants of r²SCAN+rVV10, and was relaxed again in each layer's own cell.", "caveat": "A layer may bind the face as it was cut so much more strongly as to undo this form, which the search didn't try."}, "molecule": {"formula": "C₆H₆S", "smiles": "Sc1ccccc1", "R": "phenyl"}, "equation": "R–SH → RS* + H*", "notation": "* marks what is on the face, and a negative energy is downhill from the clean face and the gas. The H* is on one of the face's anions. A tilt is from the face's normal, and the thickness runs from the clean face's highest atom to each molecule's highest, both other than H, and is averaged over the cell's molecules. The change of work function is that of the vacuum level over the face, against that under the slab. It leaves out band bending.", "layers": [{"molecules_per_nm²": 4.37, "area_per_molecule_Å²": 22.9, "molecules_in_the_cell": 3, "k_points": "2×3", "energy_of_the_equation_per_molecule_eV": {"rev-vdW-DF2": -1.95, "r²SCAN+rVV10": -2.18, "optB88-vdW": -2.14, "BEEF-vdW": -1.57}, "energy_per_area_in_rev-vdW-DF2_eV_per_nm²": -8.5, "change_of_work_function_eV": {"rev-vdW-DF2": -2.2, "r²SCAN+rVV10": -2.25, "optB88-vdW": -2.21, "BEEF-vdW": -2.17}, "tilt_of_each_tail_degrees": [47, 33, 36], "thickness_Å": 4.5, "each_molecule's_bonds_to_the_face_Å": ["S–Ga 2.38, S–Ga 2.39", "S–Ga 2.23", "S–Ga 2.32"], "packings_relaxed_with_the_potential": 479, "DFT's_other_packings_above_it_eV_per_molecule": [0.02, 0.04, 0.23, 0.41], "notes_on_the_results": {"doubts": ["One of the face's O has moved by 3.2 Å under the layer, and the values include that change of the face."]}}, {"molecules_per_nm²": 2.91, "area_per_molecule_Å²": 34.4, "molecules_in_the_cell": 2, "k_points": "2×3", "energy_of_the_equation_per_molecule_eV": {"rev-vdW-DF2": -2.25, "r²SCAN+rVV10": -2.53, "optB88-vdW": -2.44, "BEEF-vdW": -1.96}, "energy_per_area_in_rev-vdW-DF2_eV_per_nm²": -6.5, "change_of_work_function_eV": {"rev-vdW-DF2": -1.17, "r²SCAN+rVV10": -1.12, "optB88-vdW": -1.17, "BEEF-vdW": -1.11}, "tilt_of_each_tail_degrees": [75, 61], "thickness_Å": 3.4, "each_molecule's_bonds_to_the_face_Å": ["S–Ga 2.25", "S–Ga 2.24"], "packings_relaxed_with_the_potential": 368, "DFT's_other_packings_above_it_eV_per_molecule": [0.08]}, {"molecules_per_nm²": 1.46, "area_per_molecule_Å²": 68.7, "molecules_in_the_cell": 1, "k_points": "2×3", "energy_of_the_equation_per_molecule_eV": {"rev-vdW-DF2": -2.18, "r²SCAN+rVV10": -2.51, "optB88-vdW": -2.33, "BEEF-vdW": -1.86}, "energy_per_area_in_rev-vdW-DF2_eV_per_nm²": -3.2, "change_of_work_function_eV": {"rev-vdW-DF2": -1.23, "r²SCAN+rVV10": -1.21, "optB88-vdW": -1.23, "BEEF-vdW": -1.19}, "tilt_of_each_tail_degrees": [64], "thickness_Å": 2.9, "each_molecule's_bonds_to_the_face_Å": ["S–Ga 2.25"], "packings_relaxed_with_the_potential": 170, "DFT's_other_packings_above_it_eV_per_molecule": [0.01, 0.07]}], "between_the_densities": {"molecules_per_nm²_with_the_lowest_energy_per_molecule": {"rev-vdW-DF2": 2.91, "r²SCAN+rVV10": 2.91, "optB88-vdW": 2.91, "BEEF-vdW": 2.91}, "one_density_is_within_0.05_eV_of_the_lowest_in_every_method": true, "energy_of_each_added_molecule_eV": {"from 1.46 to 2.91 per nm²": {"rev-vdW-DF2": -2.3, "r²SCAN+rVV10": -2.6, "optB88-vdW": -2.5, "BEEF-vdW": -2.1}, "from 2.91 to 4.37 per nm²": {"rev-vdW-DF2": -1.4, "r²SCAN+rVV10": -1.5, "optB88-vdW": -1.6, "BEEF-vdW": -0.8}}, "note": "An added molecule's energy is a small difference between two layers, which magnifies their errors several times."}, "structure_of_one_layer": {"molecules_per_nm²": 4.37, "cell_Å": [[2.884, 11.854, 0.0], [-5.797, 0.0, 0.0], [0.0, 0.0, 36.0]], "atoms_Å": ["Ga -2.88 7.38 1.37 held", "Ga -0.05 4.48 1.37 held", "Ga 1.46 10.06 1.40 held", "Ga -4.38 1.80 1.40 held", "O -1.26 7.88 1.00 held", "O -1.66 3.98 1.00 held", "O 1.37 8.22 1.04 held", "O -4.30 3.64 1.04 held", "O -4.34 0.07 1.01 held", "O 1.42 11.79 1.01 held", "Ga -1.46 0.98 2.49 held", "Ga -1.47 10.88 2.49 held", "Ga -2.79 4.06 2.47 held", "Ga -0.13 7.80 2.47 held", "O 0.07 2.01 2.72 held", "O -2.99 9.85 2.72 held", "O -2.98 2.07 2.68 held", "O 0.05 9.79 2.68 held", "O 0.10 5.85 2.57 held", "O -3.03 6.01 2.57 held", "Ga -2.93 6.92 4.22", "Ga -0.03 4.88 4.20", "Ga 1.55 9.97 4.21", "Ga -4.47 1.91 4.28", "O -1.32 7.80 4.09", "O -1.68 4.09 4.15", "O 1.30 7.98 4.13", "O -4.25 3.88 4.16", "O -1.43 11.84 4.14", "O -1.49 0.03 4.15", "Ga -1.48 1.01 5.75", "Ga -1.45 10.88 5.72", "Ga -2.84 4.04 5.76", "Ga -0.13 7.83 5.60", "O 0.11 1.92 5.77", "O -3.03 2.06 5.73", "O 0.11 9.81 5.66", "O 0.04 5.93 5.71", "O -2.94 5.97 5.80", "Ga -2.87 6.99 7.35", "Ga 0.10 4.95 7.27", "Ga 1.52 9.97 7.09", "Ga -4.48 1.95 7.34", "O -1.31 7.98 7.20", "O -1.53 4.06 7.30", "O -1.49 11.80 7.32", "Ga -1.72 2.96 8.80", "Ga -3.11 -0.23 8.72", "Ga -2.20 6.38 10.55", "Ga -0.05 8.04 8.61", "O -4.24 3.86 7.20", "O 0.21 6.06 8.80", "O -3.12 6.24 8.99", "O 1.35 7.99 7.14", "O -3.01 9.88 5.70", "O -1.55 -0.01 7.33", "O -3.10 1.76 8.76", "O -0.18 1.84 8.67", "O 0.61 9.83 8.75", "O -1.00 7.89 10.28", "S -1.21 4.21 10.76", "C -2.28 3.42 11.96", "C -3.57 2.99 11.62", "C -4.34 2.32 12.56", "C -3.85 2.10 13.85", "C -2.57 2.56 14.19", "C -1.79 3.22 13.25", "H -3.97 3.14 10.61", "H -5.33 1.96 12.27", "H -4.45 1.55 14.58", "H -2.18 2.39 15.20", "H -0.80 3.60 13.52", "S 2.20 6.77 12.25", "C 3.25 6.52 13.67", "C 2.72 5.81 14.76", "C 3.46 5.68 15.93", "C 4.75 6.22 16.02", "C 5.28 6.91 14.93", "C 4.54 7.06 13.76", "H 1.73 5.35 14.68", "H 3.04 5.12 16.77", "H 5.33 6.12 16.94", "H 6.28 7.35 14.99", "H 4.97 7.61 12.92", "S -4.44 -0.74 10.55", "C -3.32 -0.85 11.91", "C -3.77 -1.48 13.08", "C -2.96 -1.53 14.22", "C -1.68 -0.98 14.20", "C -1.22 -0.36 13.04", "C -2.03 -0.29 11.90", "H -4.76 -1.94 13.10", "H -3.34 -2.03 15.12", "H -1.04 -1.03 15.09", "H -0.22 0.06 13.00", "H -1.64 0.20 11.01", "H 1.23 6.01 9.05", "H -1.36 8.79 10.55", "H -0.57 0.97 8.36"]}, "run_times": ["rev-vdW-DF2 relaxation of a molecule in VASP, with the learned potential PET-MAD-S choosing the steps (13 atoms): 258 s on 32 vCPUs (AMD EPYC).", "single points of a molecule in VASP, in rev-vdW-DF2, optB88-vdW, BEEF-vdW (13 atoms): 193 s on 32 vCPUs (AMD EPYC).", "single points of a molecule in VASP, in r²SCAN+rVV10 (13 atoms): 223 s on 32 vCPUs (AMD EPYC).", "search over packings with the learned potential PET-MAD-S and D3, 38 runs (78 to 99 atoms): 310 to 1,279 s each on 32 vCPUs (AMD EPYC, Intel Xeon).", "rev-vdW-DF2 relaxation in VASP, with the learned potential PET-MAD-S choosing the steps, 14 runs (60 to 99 atoms): 530 to 2,433 s each on 32 vCPUs (AMD EPYC, Intel Xeon).", "single points in VASP, in rev-vdW-DF2, optB88-vdW, BEEF-vdW, 4 runs (60 to 99 atoms): 728 to 1,772 s each on 32 vCPUs (AMD EPYC, Intel Xeon).", "single points in VASP, in r²SCAN+rVV10, 4 runs (60 to 99 atoms): 2,340 to 4,356 s each on 32 vCPUs (AMD EPYC, Intel Xeon).", "single points in VASP, in rev-vdW-DF2, with spin, 3 runs (73 to 99 atoms): 612 to 806 s each on 32 vCPUs (AMD EPYC).", "search over packings with the learned potential PET-MAD-S and D3, 18 runs (69 to 73 atoms): 170 to 417 s each on 16 vCPUs (AMD EPYC, Intel Xeon)."]}